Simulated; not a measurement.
{"solid": "Ta", "about": "An element, for the thermochemistry of conductors' atomic layer deposition. It was relaxed from a database's structure, with no shaking. No other forms were searched, so this needn't be the lowest or the usual one.", "method": "Plane-wave PAW DFT, with no Hubbard U or spin–orbit coupling. rev-vdW-DF2 made the structures, and the other functionals are single points on those. Each energy had a search for lower electronic states, and is extrapolated to no smearing. optB88-vdW is close kin to rev-vdW-DF2, so their agreement shows little, and RPBE has no dispersion, which leaves layered and molecular crystals strained or unbound. Every functional's thermal terms come from rev-vdW-DF2's harmonic phonons (by phonopy), at a fixed volume, with no electronic, magnetic or configurational entropy. Melting, sublimation and other changes of phase are ignored.", "in_rev-vdW-DF2": {"space_group": "Im-3m (229)", "volume_in_Å³_an_atom": 17.96, "shortest_distances_in_Å": {"Ta–Ta": 2.857}, "structure": {"cell": {"a_Å": 2.857, "b_Å": 2.857, "c_Å": 2.857, "alpha": 109.471, "beta": 109.471, "gamma": 109.471}, "fractional_positions": "Ta 0.0000 0.0000 0.0000"}, "phonons": {"atoms_in_the_supercell": 56, "highest_in_cm⁻¹_with_no_LO–TO_splitting": 167, "zero_point_energy_in_eV_an_atom": 0.021, "entropy_at_298_K_in_J/K_a_mole_of_formula_units": 41.6}}, "relaxed_in_each_other_functional": {"r²SCAN+rVV10": {"volume_changes_by_percent": -0.5}, "optB88-vdW": {"volume_changes_by_percent": 1.0}, "RPBE": {"volume_changes_by_percent": 3.6}}, "run_times": ["rev-vdW-DF2 relaxation of a crystal (1 atoms): 4 s on 16 vCPUs (AMD EPYC).", "rev-vdW-DF2 single point, with a search for lower electronic states (1 atoms): 8 s on 16 vCPUs (AMD EPYC).", "r²SCAN+rVV10 single point, with a search for lower electronic states (1 atoms): 8 s on 16 vCPUs (AMD EPYC).", "optB88-vdW single point, with a search for lower electronic states (1 atoms): 9 s on 16 vCPUs (AMD EPYC).", "RPBE single point, with a search for lower electronic states (1 atoms): 9 s on 16 vCPUs (AMD EPYC).", "rev-vdW-DF2 forces for phonopy's finite displacements, in the DFT code (56 atoms): 447 s on 16 vCPUs (AMD EPYC).", "r²SCAN+rVV10 relaxation of a crystal (1 atoms): 3 s on 16 vCPUs (AMD EPYC).", "optB88-vdW relaxation of a crystal (1 atoms): 4 s on 16 vCPUs (AMD EPYC).", "RPBE relaxation of a crystal (1 atoms): 4 s on 16 vCPUs (AMD EPYC)."]}